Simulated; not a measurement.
{"title": "Diffusion of Cd through ZrC, as an interstitial", "series": ["Cd in conducting carbides, between the sites", "Guests in ZrC, between the sites"], "method": "Plane-wave PAW DFT in our DFT code, in a neutral periodic cell of the ideal crystal, of fixed size, at 0 K, with no zero-point energy or spin–orbit coupling. The learned potential PET-OMat-S 1.0 proposed starting structures, and gives none of the values. r²SCAN relaxed them with quicker settings: a 2×2×2 k-mesh, a smearing of 0.2 eV, coarser grids, larger cores for a host's late metals, and plane waves that fade out around 390 eV. r²SCAN's energies are single points at those structures, on a 5×5×5 mesh (interpolated from a coarser one) with that cutoff at 390 eV and a search for lower electronic and magnetic states, and are extrapolated from a smearing of 0.1 eV to none. PBEsol, RPBE and optB86b-vdW gave single points on the coarse mesh, with spin only where r²SCAN has moments and with those structures stretched to each one's own lattice, and take r²SCAN's correction for the mesh.", "search": "The potential found 10 forms and tried 57 paths between them. r²SCAN then made 12 relaxations, screened the saddles that could matter by single points, and made 2 climbing-image elastic bands, from bent starts. No saddle's vibrations were calculated. The search lets the guest push out a host atom that stays near, but adds no other defect to the ideal crystal. This is diffusion through the perfect lattice, while in a real film grain boundaries are often much faster.", "definitions": "The migration barrier is the highest saddle of the lowest path found on which the guest can travel without end, over the defect's lowest form. The highest saddle over the guest's own element is the solution energy plus the barrier. The guest comes from hexagonal close-packed Cd. The host's formation energy takes its carbon from diamond. A relaxation volume is by how much the defect would swell a free crystal, and directions are on the conventional cell's three axes.", "known_errors": "Interstitials' barriers in compounds haven't been checked against measurements. In tests, a final mesh 1.6 times as dense moved 9 barriers by 0.01 eV on average (0.4% of their size, and 0.03 eV at most), and 21 vacancies' formation energies by 0.03 eV on average (1.4% of their size, and 0.13 eV at most). Cells of twice the size moved 14 barriers by 0.09 eV on average (3.0% of their size, and 0.39 eV at most), and 12 vacancies' formation energies by 0.07 eV on average (2.3% of their size, and 0.29 eV at most). VASP in our DFT code's place moved 7 barriers by 0.01 eV on average (0.3% of their size, and 0.02 eV at most), and 4 vacancies' formation energies by 0.01 eV on average (0.3% of their size, and 0.02 eV at most). The search can miss a lower path or form. Of 53 routes that a test searched again, twice as hard and with other potentials, 4 ended with a saddle or a resting form over 0.1 eV lower, and 2 with one that much higher, by up to 23% of the barrier. ", "host": {"name": "ZrC", "structure": "rock salt", "space_group": "Fm-3m (225)", "r²SCAN lattice constants, Å": [4.712, 4.712, 4.712], "r²SCAN bulk modulus, GPa": 230, "supercell": "128 sites, at least 13.33 Å from their images", "formation energy, eV per atom": {"r²SCAN": -1.06, "PBEsol": -0.93, "RPBE": -0.92, "optB86b-vdW": -0.99}, "r²SCAN mean Bader charges, e": {"Zr": 2.0, "C": -2.0}, "r²SCAN chemical potentials, in eV from the pure elements'": {"Zr-rich (where C vacancies cost nothing)": {"Zr": -0.98, "C": -1.14}, "C-rich": {"Zr": -2.13, "C": 0.0}}}, "values": {"migration barrier, eV": {"r²SCAN": 2.84, "PBEsol": 3.33, "RPBE": 3.05, "optB86b-vdW": 3.06}, "solution energy, eV": {"r²SCAN": 7.94, "PBEsol": 7.57, "RPBE": 7.74, "optB86b-vdW": 7.82}, "highest saddle over the guest's own element, eV": {"r²SCAN": 10.78, "PBEsol": 10.89, "RPBE": 10.79, "optB86b-vdW": 10.88}, "directions": "That barrier is for travel in all three dimensions.", "with the guest never resting on a host atom's site": {"lowest such form over the lowest of all, eV": {"r²SCAN": 1.64, "PBEsol": 2.21, "RPBE": 1.97, "optB86b-vdW": 1.96}, "migration barrier from that form, eV": {"r²SCAN": 1.21, "PBEsol": 1.12, "RPBE": 1.08, "optB86b-vdW": 1.1}}, "agreement": "r²SCAN, PBEsol, RPBE and optB86b-vdW put the migration barrier from 2.84 to 3.33 eV, a spread of 17% of r²SCAN's value."}, "rates": {"about": "Each is log₁₀ of a rate in s⁻¹, as ν exp(−E/kT) with that functional's energy. ν is 3.2 THz, the frequency in a sine-shaped well of the limiting hop's r²SCAN height, length and mass. That leaves out the entropy and the number of equivalent hops, which can add two or more decades, and an error of 0.1 eV is 0.75 decades at 400 °C.", "one interstitial's passages over the highest saddle": {"100 °C": {"r²SCAN": -25.9, "PBEsol": -32.4, "RPBE": -28.7, "optB86b-vdW": -28.8}, "400 °C": {"r²SCAN": -8.8, "PBEsol": -12.4, "RPBE": -10.3, "optB86b-vdW": -10.4}, "800 °C": {"r²SCAN": -0.8, "PBEsol": -3.1, "RPBE": -1.8, "optB86b-vdW": -1.9}}}, "the lowest form, in r²SCAN": {"form": "The guest is on a site of C, 0.14 Å from its centre. Empty or shared site: C (3.2 Å from the guest). An atom of C (2.5 Å from the guest) lies off the sites, 1.27 Å from an atom of C. An atom of C (3.6 Å from the guest) lies off the sites, 1.27 Å from an atom of C.", "guest's nearest atoms' distances, Å": {"C": [2.51, 3.27], "Zr": [2.61, 2.63, 2.63, 2.64, 2.68, 2.7]}, "guest's Bader charge, e": -0.41, "guest's Bader volume, Å³": 18.6, "guest's moment, μB": 0.0, "relaxation volume, Å³": 28.3, "atoms around the guest (x y z from it, Å)": "C -1.99 0.00 -1.53; Zr 0.18 0.00 -2.61; Zr 0.11 2.63 0.11; Zr 0.11 -2.63 0.11; Zr -2.60 0.00 0.44; Zr 2.68 0.00 0.10; Zr 0.10 0.00 2.70; C 0.10 -2.35 -2.27; C 0.10 2.35 -2.27; C -2.26 2.37 0.14; C -2.26 -2.37 0.14; C 2.46 0.00 -2.29; C 2.46 2.36 0.09; C 0.11 2.36 2.46; C 2.46 -2.36 0.09; C 0.11 -2.37 2.46; C -2.24 0.00 2.60; C 2.46 0.00 2.44"}, "the highest saddle, in r²SCAN": {"on a hop in which": "the guest moves 2.37 Å", "guest's nearest atoms' distances, Å": {"C": [2.01, 2.01], "Zr": [2.33, 2.33]}, "guest's Bader charge, e": 0.28, "guest's Bader volume, Å³": 13.3, "guest's moment, μB": 0.0, "relaxation volume, Å³": 27.9, "atoms around the guest (x y z from it, Å)": "C 1.42 0.00 1.42; C -1.42 0.00 -1.42; Zr 1.64 0.00 -1.65; Zr -1.65 0.00 1.64; C 1.22 -2.30 -1.22; C 1.22 2.30 -1.23; C -1.23 -2.30 1.22; C -1.23 2.30 1.22; Zr 1.21 2.33 1.21; Zr -1.21 -2.33 -1.21; Zr 1.21 -2.33 1.21; Zr -1.21 2.33 -1.21"}, "path": {"about": "Energies here are r²SCAN's with the quicker settings, over form A, which is the lowest with the final ones. These hops can be repeated without end, and each round advances the guest by 1.67 Å along [0 1 -1] on average.", "forms": {"A": {"energy, eV": 0.0, "form": "The guest is on a site of C, 0.14 Å from its centre. Empty or shared site: C (3.2 Å from the guest). An atom of C (2.5 Å from the guest) lies off the sites, 1.27 Å from an atom of C. An atom of C (3.6 Å from the guest) lies off the sites, 1.27 Å from an atom of C."}, "B": {"energy, eV": 1.52, "form": "The guest lies off the sites, 2.03 Å from the nearest."}}, "hops": [{"from": "B", "to": "B", "in which": "the guest moves 2.37 Å", "top, eV": 2.85}]}, "run_times": ["r²SCAN relaxation of the perfect supercell, in our DFT code (128 atoms): 56 s on 16 vCPUs (AMD EPYC).", "r²SCAN single points at the full cutoff, on the fine mesh with a search for lower electronic states, and on the coarse mesh, in our DFT code (128 atoms): 667 s on 16 vCPUs (AMD EPYC).", "single points in PBEsol, RPBE, optB86b-vdW, in our DFT code (128 atoms): 83 s on 8 vCPUs (AMD EPYC).", "relaxations of a reference crystal or molecule in each functional, in our DFT code, 8 runs (2 to 8 atoms): 4 to 20 s each on 8 vCPUs (AMD EPYC, AMD EPYC 9755, Intel Xeon 6975P-C).", "a search for forms and paths with the learned potential PET-OMat-S 1.0, which only proposes structures, 2 runs (129 atoms): 962 to 1,690 s each on 8 vCPUs (AMD EPYC).", "a stretch of the search for the lowest path, which is many r²SCAN relaxations and elastic bands, in our DFT code (129 atoms): 75 s on one H100.", "r²SCAN single points at the full cutoff, on the fine mesh with a search for lower electronic states, and on the coarse mesh, in our DFT code, 4 runs (129 atoms): 25 to 31 s each on one H100.", "single points in PBEsol, RPBE, optB86b-vdW, in our DFT code (129 atoms): 21 s on one H100."]}